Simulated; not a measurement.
{"title": "Cl dissolved in TaB₂, between its sites and at its vacancies", "series": ["Cl in conducting borides, oxides and phosphides, at vacancies", "Cl in conducting borides, oxides and phosphides, between the sites", "Light impurities in TaB₂, at B vacancies", "Light impurities in TaB₂, at Ta vacancies", "Light impurities in TaB₂, between the sites"], "method": "Plane-wave PAW DFT in VASP 6.6.1, in a neutral periodic cell of the ideal crystal, of fixed size, with no spin–orbit coupling. The supercells have no spin, though PBEsol tested the guest's main structures for a moment. The learned potentials PET-OMat-S 1.0 and PET-MAD-S 1.6 proposed structures and shaped the optimiser's steps, and give none of the values. r²SCAN relaxed them with quicker settings: a coarse 2×2×2 k-mesh, a smearing of 0.2 eV, a cutoff of 400 eV, and softer PAW datasets, some with fewer semicore shells. Those also gave the guest's force constants, by central differences with the host held still. Its final energies are single points at 500 eV, with the recommended or harder datasets, on a 5×5×5 mesh in the coarse mesh's density (Harris's energy), extrapolated from a smearing of 0.1 eV to none. For those each structure was given any symmetry that it had within 0.1 Å, and stretched to those datasets' lattice, which was relaxed at 800 eV. r²SCAN+rVV10, PBEsol and RPBE gave single points at those structures on the coarse mesh, stretched to each one's own lattice (for r²SCAN+rVV10 only to first order, by the pressure), and take r²SCAN's correction for the mesh and its force constants. Each relaxed its own gases and elements.", "search": "Each potential relaxed the guest from starts all over the crystal and within 2.8 Å of each vacancy, and shook the lowest forms. Forms with a neighbour of another element in the vacancy, and the guest at that neighbour's site, were also sought. r²SCAN screened the unlike low ones by single points, and relaxed the likeliest. A lower form can be missed, and the guest meets no other defect or guest. Twenty random cases were searched again, harder and from another seed but with the same potentials. They gave no lower interstitial, and one trap that was 0.04 eV lower. ", "definitions": "A solution energy is that of putting one guest atom in the crystal, in the lowest form found, and is positive where that costs energy. It's static unless it has the zero-point energies, of the guest and the gas alone. At a vacancy the guest may take the empty site or lie beside it, and the removed atom joins its own pure element (α-rhombohedral B; body-centred cubic Ta), so those energies are lower in a crystal that is poor in that element, and the sites are not for one equilibrium. A binding energy is that gained when an interstitial guest meets a vacancy that is already there. A solubility is the guests per host atom in equilibrium with 1 bar of each named gas, for an ideal gas and guests that don't meet. Above about −2 it only says how far the guest's activity must fall for the solution to be dilute, and any compound that the guest forms with the host would cap it. Values at a temperature count the guest's own harmonic vibrations and its equivalent places, but not the host's vibrations, expansion, melting or changes of phase, which can be worth a decade or two. A relaxation volume is the defect's swelling of the crystal at a fixed shape: the rise in the cell's pressure times its volume, over the bulk modulus for an even scaling of the perfect crystal. A free crystal's can differ much where the crystal is anisotropic or its atoms shift under pressure, and a small one even in sign. The strain energy is roughly what the even swelling would release, and hasn't been taken off.", "known_errors": "We found no sound measurement for this sort of guest and host, so these values are unchecked. In tests, a still finer mesh moved solution and binding energies by up to 0.07 eV (6%) in eight cases, harder datasets at 600 eV by up to 0.04 eV (1%) in six, and a self-consistent density moved five solution energies by up to 0.03 eV (1%). Seventeen metals' vacancies were within 3% of a second program's. The fine mesh's own correction can be 0.6 eV (20 to 60%), so the other methods, which borrow it, aren't wholly independent. The cell's size wasn't tested. Relaxation volumes come from the coarse mesh, and were up to 12% off for five interstitials, and probably about 20% for copper's vacancy, though one doubtful test gave 50%.", "doubts": ["Some of these results are doubtful; see the notes after them."], "host": {"name": "TaB₂", "structure": "AlB₂ type", "space_group": "P6/mmm (191)", "r²SCAN lattice constants, Å": [3.094, 3.093, 3.309], "r²SCAN bulk modulus, under a uniform stretch with no relaxation, GPa": 317, "supercell": "192 sites, about 12 Å or more from their images", "formation energy, eV per atom": {"r²SCAN": -0.67, "r²SCAN+rVV10": -0.68, "PBEsol": -0.71, "RPBE": -0.63}, "r²SCAN mean Bader charges, e": {"Ta": 1.48, "B": -0.74}}, "forms": {"as an interstitial": {"solution energy, eV": {"from Cl₂ gas": {"static": {"r²SCAN": 11.2, "r²SCAN+rVV10": 11.04, "PBEsol": 10.96, "RPBE": 11.06}, "with zero-point energies": {"r²SCAN": 11.27, "r²SCAN+rVV10": 11.11, "PBEsol": 11.03, "RPBE": 11.13}}, "from HCl, leaving H₂": {"static": {"r²SCAN": 12.17, "r²SCAN+rVV10": 12.0, "PBEsol": 11.9, "RPBE": 11.97}, "with zero-point energies": {"r²SCAN": 12.21, "r²SCAN+rVV10": 12.04, "PBEsol": 11.94, "RPBE": 12.01}}}, "agreement": "r²SCAN, r²SCAN+rVV10, PBEsol and RPBE put the static solution energy from Cl₂ gas from 10.96 to 11.20 eV, a spread of 2% of r²SCAN's value.", "log₁₀ of the solubility in this form": {"under Cl₂": {"100 °C": {"r²SCAN": -157.0, "r²SCAN+rVV10": -154.9, "PBEsol": -153.8, "RPBE": -155.1}, "400 °C": {"r²SCAN": -89.3, "r²SCAN+rVV10": -88.1, "PBEsol": -87.6, "RPBE": -88.3}, "800 °C": {"r²SCAN": -57.9, "r²SCAN+rVV10": -57.2, "PBEsol": -56.8, "RPBE": -57.3}}, "under HCl and H₂": {"100 °C": {"r²SCAN": -170.3, "r²SCAN+rVV10": -168.1, "PBEsol": -166.6, "RPBE": -167.6}, "400 °C": {"r²SCAN": -96.9, "r²SCAN+rVV10": -95.7, "PBEsol": -94.9, "RPBE": -95.4}, "800 °C": {"r²SCAN": -62.8, "r²SCAN+rVV10": -62.0, "PBEsol": -61.5, "RPBE": -61.8}}}, "r²SCAN's lowest form": {"form": "The guest lies 1.14 Å from the nearest site, which is one of B.", "guest's nearest atoms' distances, Å": {"B": [1.72]}, "guest's Bader charge, e": -1.0, "guest's Bader volume, Å³": 12.1, "quanta of the guest's vibrations, meV": [56, 56, 63], "relaxation volume, Å³": 25.1, "strain energy of the fixed cell, eV": 0.36, "atoms around the guest (x y z from it, Å)": "B 0.00 0.00 1.72; Ta -1.85 -1.07 -0.75; Ta 0.00 2.13 -0.75; Ta 1.85 -1.07 -0.75; B 0.00 0.00 -2.34; B 1.60 0.93 1.47; B 0.00 -1.85 1.47; B -1.60 0.93 1.47; B 1.56 0.90 -2.19; B 0.00 -1.80 -2.19; B -1.56 0.90 -2.19; B -1.52 -2.63 1.15; B -3.04 0.00 1.15; B 1.52 2.64 1.15; B 3.04 0.00 1.15; B 1.52 -2.63 1.15; B -1.52 2.64 1.15"}}, "at the B vacancy": {"lone vacancy's formation energy, eV": {"r²SCAN": -0.62, "r²SCAN+rVV10": -0.57, "PBEsol": -0.35, "RPBE": -0.53}, "solution energy, with the making of the vacancy, eV": {"from Cl₂ gas": {"static": {"r²SCAN": 8.14, "r²SCAN+rVV10": 8.01, "PBEsol": 8.09, "RPBE": 8.21}, "with zero-point energies": {"r²SCAN": 8.18, "r²SCAN+rVV10": 8.05, "PBEsol": 8.13, "RPBE": 8.24}}, "from HCl, leaving H₂": {"static": {"r²SCAN": 9.11, "r²SCAN+rVV10": 8.98, "PBEsol": 9.03, "RPBE": 9.11}, "with zero-point energies": {"r²SCAN": 9.12, "r²SCAN+rVV10": 8.99, "PBEsol": 9.03, "RPBE": 9.12}}}, "binding energy, eV": {"static": {"r²SCAN": 2.44, "r²SCAN+rVV10": 2.45, "PBEsol": 2.52, "RPBE": 2.32}, "with zero-point energies": {"r²SCAN": 2.47, "r²SCAN+rVV10": 2.48, "PBEsol": 2.55, "RPBE": 2.36}}, "agreement": "r²SCAN, r²SCAN+rVV10, PBEsol and RPBE put the static binding energy from 2.32 to 2.52 eV, a spread of 8% of r²SCAN's value.", "log₁₀ of the vacancies per host atom that would trap half of the guests": {"100 °C": {"r²SCAN": -34.1, "r²SCAN+rVV10": -34.3, "PBEsol": -35.2, "RPBE": -32.5}, "400 °C": {"r²SCAN": -19.4, "r²SCAN+rVV10": -19.4, "PBEsol": -20.0, "RPBE": -18.5}, "800 °C": {"r²SCAN": -12.5, "r²SCAN+rVV10": -12.6, "PBEsol": -12.9, "RPBE": -12.0}}, "in r²SCAN": {"form": "The guest is on a site of B, 0.68 Å from its centre.", "guest's nearest atoms' distances, Å": {"B": [1.72]}, "guest's Bader charge, e": -1.03, "guest's Bader volume, Å³": 13.3, "quanta of the guest's vibrations, meV": [24, 26, 59], "relaxation volume, Å³": 17.6, "strain energy of the fixed cell, eV": 0.18, "atoms around the guest (x y z from it, Å)": "B -1.49 0.86 0.00; B 0.67 -2.30 0.00; B 2.33 0.57 0.00; Ta 0.68 1.54 1.85; Ta -1.00 -1.36 1.85; Ta 0.68 1.54 -1.85; Ta -1.00 -1.36 -1.85; B -1.07 2.43 0.00; B -2.64 -0.29 0.00; Ta 2.20 -1.27 1.65; Ta 2.20 -1.27 -1.65; B -0.92 -2.97 0.00; B 2.12 2.29 0.00; B -2.47 -2.06 0.00; B 0.55 3.17 0.00; B 0.61 -0.35 -3.28; B 0.61 -0.35 3.28; Ta -2.56 1.48 1.82; Ta -2.56 1.48 -1.82; B -0.95 0.55 -3.30; B -0.95 0.55 3.30"}}, "at the Ta vacancy": {"lone vacancy's formation energy, eV": {"r²SCAN": 0.06, "r²SCAN+rVV10": 0.21, "PBEsol": 0.67, "RPBE": 0.1}, "solution energy, with the making of the vacancy, eV": {"from Cl₂ gas": {"static": {"r²SCAN": 6.9, "r²SCAN+rVV10": 6.76, "PBEsol": 6.71, "RPBE": 6.83}, "with zero-point energies": {"r²SCAN": 6.94, "r²SCAN+rVV10": 6.8, "PBEsol": 6.75, "RPBE": 6.87}}, "from HCl, leaving H₂": {"static": {"r²SCAN": 7.88, "r²SCAN+rVV10": 7.73, "PBEsol": 7.65, "RPBE": 7.74}, "with zero-point energies": {"r²SCAN": 7.88, "r²SCAN+rVV10": 7.73, "PBEsol": 7.65, "RPBE": 7.75}}}, "binding energy, eV": {"static": {"r²SCAN": 4.35, "r²SCAN+rVV10": 4.48, "PBEsol": 4.92, "RPBE": 4.33}, "with zero-point energies": {"r²SCAN": 4.38, "r²SCAN+rVV10": 4.52, "PBEsol": 4.96, "RPBE": 4.36}}, "agreement": "r²SCAN, r²SCAN+rVV10, PBEsol and RPBE put the static binding energy from 4.33 to 4.92 eV, a spread of 14% of r²SCAN's value.", "log₁₀ of the vacancies per host atom that would trap half of the guests": {"100 °C": {"r²SCAN": -60.2, "r²SCAN+rVV10": -62.0, "PBEsol": -67.9, "RPBE": -59.9}, "400 °C": {"r²SCAN": -33.9, "r²SCAN+rVV10": -34.9, "PBEsol": -38.2, "RPBE": -33.8}, "800 °C": {"r²SCAN": -21.8, "r²SCAN+rVV10": -22.4, "PBEsol": -24.4, "RPBE": -21.7}}, "in r²SCAN": {"form": "The guest is on a site of Ta, 0.69 Å from its centre.", "guest's nearest atoms' distances, Å": {"B": [2.22, 2.22, 2.42, 2.42, 2.42, 2.42, 2.76, 2.76, 2.76, 2.76], "Ta": [2.47, 2.47]}, "guest's Bader charge, e": -0.57, "guest's Bader volume, Å³": 13.2, "quanta of the guest's vibrations, meV": [30, 34, 41], "relaxation volume, Å³": 6.0, "strain energy of the fixed cell, eV": 0.02, "atoms around the guest (x y z from it, Å)": "B 0.00 -1.10 -1.92; B 0.00 -1.10 1.92; B -1.59 -0.19 -1.81; B 1.59 -0.19 -1.81; B -1.59 -0.19 1.81; B 1.59 -0.19 1.81; Ta 1.55 -1.92 0.00; Ta -1.55 -1.92 0.00; B -1.54 1.57 -1.67; B 1.54 1.57 -1.67; B -1.54 1.57 1.67; B 1.54 1.57 1.67; B 0.00 2.43 -1.64; B 0.00 2.43 1.64; Ta -3.11 0.70 0.00; Ta 3.11 0.70 0.00; B 0.00 -2.84 -1.67; B 0.00 -2.84 1.67; Ta 0.00 0.70 -3.39; Ta 0.00 0.70 3.39"}}}, "notes_on_the_results": {"doubts": ["In r²SCAN, vacancies of all its elements, in the crystal's own proportions, cost only -1.06 eV each. So the real crystal is probably full of them, and the ideal one may describe it poorly.", "The fixed cell holds 0.36 eV of strain with the lowest interstitial, and in a larger one its energy would probably be lower by half of that or more."]}, "run_times": ["a perfect crystal, relaxed in r²SCAN in VASP, 4 runs (1 to 12 atoms): 60 to 417 s each on 32 vCPUs (AMD EPYC, Intel Xeon).", "a perfect crystal, relaxed in PBEsol in VASP, 3 runs (1 to 12 atoms): 65 to 209 s each on 32 vCPUs (AMD EPYC, Intel Xeon).", "a perfect crystal, relaxed in RPBE in VASP, 3 runs (1 to 12 atoms): 53 to 324 s each on 32 vCPUs (AMD EPYC).", "a perfect crystal, relaxed in r²SCAN+rVV10 in VASP, 3 runs (1 to 12 atoms): 73 to 400 s each on 32 vCPUs (AMD EPYC, Intel Xeon).", "a reference gas, relaxed in r²SCAN in VASP, with its vibrations, 3 runs (2 atoms): 197 to 272 s each on 16 vCPUs (AMD EPYC).", "a reference gas, relaxed in PBEsol in VASP, with its vibrations, 3 runs (2 atoms): 118 to 195 s each on 16 vCPUs (AMD EPYC).", "a reference gas, relaxed in RPBE in VASP, with its vibrations, 3 runs (2 atoms): 90 to 118 s each on 16 vCPUs (AMD EPYC).", "a reference gas, relaxed in r²SCAN+rVV10 in VASP, with its vibrations, 3 runs (2 atoms): 550 to 918 s each on 16 vCPUs (AMD EPYC).", "single points in r²SCAN and r²SCAN+rVV10 in VASP, with Bader charges by critic2, and r²SCAN's levels on the fine mesh, 8 runs (191 to 193 atoms): 3,043 to 12,361 s each on 32 vCPUs (AMD EPYC).", "a PBEsol single point in VASP, on the coarse mesh, 8 runs (191 to 193 atoms): 699 to 1,144 s each on 16 vCPUs (AMD EPYC, Intel Xeon).", "a RPBE single point in VASP, on the coarse mesh, 8 runs (191 to 193 atoms): 972 to 1,730 s each on 16 vCPUs (AMD EPYC, Intel Xeon).", "a search for forms and paths with the learned potential PET-OMat-S 1.0, which only proposes structures (193 atoms): 854 s on 8 vCPUs (Intel Xeon).", "a search for forms and paths with the learned potential PET-MAD-S 1.6, which only proposes structures (193 atoms): 5,252 s on 8 vCPUs (Intel Xeon).", "the choice of the next runs, with any further paths from the learned potential PET-OMat-S 1.0, 4 runs: 1 to 3 s each on 4 vCPUs (AMD EPYC, Intel Xeon).", "a r²SCAN single point in VASP, to screen a proposed structure, 15 runs (192 to 193 atoms): 686 to 2,087 s each on 16 vCPUs (AMD EPYC, Intel Xeon).", "a r²SCAN relaxation in VASP, with the guest's force constants, 6 runs (192 to 193 atoms): 2,480 to 7,505 s each on 32 vCPUs (AMD EPYC, Intel Xeon).", "a r²SCAN search for a saddle in VASP, with the guest's force constants and a descent to its ends, 2 runs (193 atoms): 3,690 to 5,280 s each on 32 vCPUs (AMD EPYC).", "PBEsol single points in VASP, with and without spin, 4 runs (192 to 193 atoms): 2,135 to 5,524 s each on 16 vCPUs (AMD EPYC, Intel Xeon).", "a search for single sites' forms with the learned potential PET-MAD-S 1.6, which only proposes structures, 2 runs (191 atoms): 774 to 860 s each on 4 vCPUs (AMD EPYC).", "a search for single sites' forms with the learned potential PET-OMat-S 1.0, which only proposes structures, 2 runs (191 atoms): 615 to 716 s each on 4 vCPUs (AMD EPYC).", "a r²SCAN relaxation in VASP, 2 runs (191 atoms): 984 to 1,693 s each on 32 vCPUs (AMD EPYC, Intel Xeon).", "a search for the guest's forms at a vacancy with the learned potential PET-OMat-S 1.0, which only proposes structures, 4 runs (192 atoms): 178 to 239 s each on 8 vCPUs (AMD EPYC, Intel Xeon).", "a search for the guest's forms at a vacancy with the learned potential PET-MAD-S 1.6, which only proposes structures, 2 runs (192 atoms): 281 to 289 s each on 8 vCPUs (Intel Xeon)."]}